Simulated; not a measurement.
{"subject": "Segregation of Y in place of Hf, at charge -1, to the (011) twin boundary of HfO2 (monoclinic)", "series": ["Guests in place of Hf at the (011) twin boundary of HfO2 (monoclinic), in which the guest or its charge changes", "Y in place of Hf, at charge -1, at the grain boundaries of HfO2 (monoclinic), in which the boundary changes"], "method": "Plane-wave PAW r²SCAN, at a cutoff of 540 eV, with no spin–orbit coupling, zero-point energy or entropy. The periodic cell has 324 sites and one guest for every 1.13 nm² of the boundary, 9.5 Å from its images. Its size is fixed, and its second boundary is 17.1 Å away. The learned potential PET-MAD proposed forms at the boundary from 60 starts, and another from 90 more. r²SCAN relaxed 11 of those forms, mostly the likeliest to be lowest, and then 3 distortions of its lowest. The perfect crystal, in a cell of 240 sites, was searched likewise. Throughout, the perfect crystal included, the guest replaces one Hf atom. It may prefer another sort of site, which isn't compared here. A guest beside a vacancy wasn't tried, and a large one may lie lower there. Relaxations ran to 0.015 eV/Å, looser than the program's default, on 2 k-points with a Gaussian smearing of 0.01 eV. Each energy is a single point, with a search for lower electronic states, extrapolated to no smearing. The other cells' meshes are about as dense. The other methods are such single points on r²SCAN's lowest structures, scaled to their own volume of HfO2: HSE06 (510 eV, lengths × 1), DD-PBE0 (510 eV, lengths × 1.001) and PBEsol (510 eV, lengths × 0.9974). DD-PBE0 is the dielectric-dependent hybrid, with 22.0% of exact exchange, from r²SCAN's ε∞ of the crystal. The hybrids' search is the program's lighter one, without its test of stability. The cell's charge is fixed, on a uniform background. No energy or level is corrected for its images, whose effect only partly cancels between sites, and the boundary has no space charge of its own. Levels are one-electron energies, averaged over the k-points and counted from the perfect crystal's valence edge in the same method. Up to four near the gap are listed, if they lie in it or have a fifth of their weight near the guest. Neighbours are an element's atoms up to 1.25 times as far as its nearest. A segregation energy is a form's energy less that of the guest's lowest form in the perfect crystal, so a negative one means that the boundary binds it. For that, the perfect crystal's form was copied to places in the middle of a grain of the same cell and relaxed there, and their mean is the zero. The other methods take one copy, and are corrected by how far that lies from the mean in r²SCAN. Whether the guest would dissolve or precipitate isn't tested.", "known_errors": "In our tests on 5 cases in oxides, twice the area moved the lowest segregation energy by 0.07 eV on average (12% of the mean size, and at most 0.29 eV). Harder searches on other potentials found a form over 0.05 eV lower, in the bulk or at the boundary, in none of 12 random cases.", "lab_check": "Our segregation energies in oxides have no lab check, as we found no usable measurement.", "clean_boundary": {"method": "r²SCAN", "crystal": "monoclinic", "disorientation_deg": 89.54, "energy_J_m2": 0.725, "excess_volume_A": -0.14, "roomiest_hole_radius_A": 2.13, "roomiest_hole_radius_in_the_bulk_A": 2.03, "repeat_in_coincidence_cells": 1, "found_by": "A search of 1,266 trials on interatomic potentials, ranked by the learned PET-MAD, varied the grains' slide, the boundary's number of atoms and its repeat, at the crystal's composition. r²SCAN relaxed the lowest candidates, and this is the lowest of those that ended soundly, or the simplest that ties with it. Another form lies within 3% of its energy.", "electron's_potential_in_the_upper_grain_over_the_lower_eV": -0.46, "parted_faces": "That work of separation is to the faces that its cut leaves. "}, "gap_of_the_perfect_crystal_eV": {"r²SCAN": 4.59, "HSE06": 5.68, "DD-PBE0": 6.15, "PBEsol": 4.0}, "doubts": ["Some of these results are doubtful; see the notes after them."], "in_the_perfect_crystal": [{"form": "in place of Hf", "r²SCAN": {"site_without_the_guest": {"neighbours": "7 O at a mean 2.15 Å", "Voronoi_volume_A3": 9.2}, "guest_to_neighbours_A": {"O": [2.17, 2.17, 2.24, 2.28, 2.3, 2.33, 2.35]}, "guest_Voronoi_volume_A3": 10.8, "largest_move_of_the_host_A": 0.14, "guest_Bader_charge_e": 2.24, "levels": []}}], "in_a_grains_middle": [{"form": "in place of Hf", "r²SCAN": {"site_without_the_guest": {"neighbours": "7 O at a mean 2.15 Å", "Voronoi_volume_A3": 9.2}, "guest_to_neighbours_A": {"O": [2.17, 2.18, 2.24, 2.3, 2.3, 2.32, 2.34]}, "guest_Voronoi_volume_A3": 10.9, "largest_move_of_the_host_A": 0.14, "guest_Bader_charge_e": 2.24, "levels": [{"eV": 4.25, "filling": 0.0, "share_on_the_guest": 0.0, "share_within_3.2_A": 0.0}, {"eV": 4.34, "filling": 0.0, "share_on_the_guest": 0.0, "share_within_3.2_A": 0.0}, {"eV": 4.37, "filling": 0.0, "share_on_the_guest": 0.0, "share_within_3.2_A": 0.0}, {"eV": 4.4, "filling": 0.0, "share_on_the_guest": 0.0, "share_within_3.2_A": 0.0}], "copies_from_their_mean_eV": [-0.01, -0.01, 0.01, 0.01]}, "HSE06": {"levels": [{"eV": 5.31, "filling": 0.0, "share_on_the_guest": 0.0, "share_within_3.2_A": 0.0}, {"eV": 5.41, "filling": 0.0, "share_on_the_guest": 0.0, "share_within_3.2_A": 0.0}, {"eV": 5.44, "filling": 0.0, "share_on_the_guest": 0.0, "share_within_3.2_A": 0.0}, {"eV": 5.47, "filling": 0.0, "share_on_the_guest": 0.0, "share_within_3.2_A": 0.0}]}}], "at_the_boundary": [{"form": "in place of Hf, 1.6 Å from the plane", "such_places_per_nm2": 2.66, "r²SCAN": {"site_without_the_guest": {"neighbours": "7 O at a mean 2.17 Å", "Voronoi_volume_A3": 9.5}, "guest_to_neighbours_A": {"O": [2.13, 2.25, 2.32, 2.33, 2.34, 2.34, 2.36]}, "guest_Voronoi_volume_A3": 11.2, "largest_move_of_the_host_A": 0.19, "guest_Bader_charge_e": 2.26, "levels": [{"eV": 0.11, "filling": 1.0, "share_on_the_guest": 0.0, "share_within_3.2_A": 0.12}, {"eV": 4.3, "filling": 0.0, "share_on_the_guest": 0.0, "share_within_3.2_A": 0.0}, {"eV": 4.37, "filling": 0.0, "share_on_the_guest": 0.0, "share_within_3.2_A": 0.0}, {"eV": 4.48, "filling": 0.0, "share_on_the_guest": 0.0, "share_within_3.2_A": 0.0}], "segregation_energy_eV": -0.93}, "HSE06": {"levels": [{"eV": 5.37, "filling": 0.0, "share_on_the_guest": 0.0, "share_within_3.2_A": 0.0}, {"eV": 5.44, "filling": 0.0, "share_on_the_guest": 0.0, "share_within_3.2_A": 0.0}, {"eV": 5.56, "filling": 0.0, "share_on_the_guest": 0.0, "share_within_3.2_A": 0.01}]}}, {"form": "in place of Hf, 0.3 Å from the plane (the roomiest site)", "such_places_per_nm2": 2.66, "r²SCAN": {"site_without_the_guest": {"neighbours": "6 O at a mean 2.12 Å", "Voronoi_volume_A3": 9.7}, "guest_to_neighbours_A": {"O": [2.17, 2.19, 2.24, 2.33, 2.34, 2.35, 2.6]}, "guest_Voronoi_volume_A3": 11.7, "largest_move_of_the_host_A": 0.28, "guest_Bader_charge_e": 2.23, "levels": [{"eV": 0.19, "filling": 1.0, "share_on_the_guest": 0.0, "share_within_3.2_A": 0.23}, {"eV": 0.21, "filling": 1.0, "share_on_the_guest": 0.0, "share_within_3.2_A": 0.19}, {"eV": 4.28, "filling": 0.0, "share_on_the_guest": 0.0, "share_within_3.2_A": 0.0}, {"eV": 4.35, "filling": 0.0, "share_on_the_guest": 0.0, "share_within_3.2_A": 0.0}], "segregation_energy_eV": -0.68}}, {"form": "in place of Hf, 3.0 Å from the plane", "such_places_per_nm2": 2.66, "r²SCAN": {"site_without_the_guest": {"neighbours": "7 O at a mean 2.15 Å", "Voronoi_volume_A3": 9.2}, "guest_to_neighbours_A": {"O": [2.15, 2.19, 2.24, 2.27, 2.31, 2.33, 2.42]}, "guest_Voronoi_volume_A3": 10.9, "largest_move_of_the_host_A": 0.21, "guest_Bader_charge_e": 2.24, "levels": [{"eV": 0.14, "filling": 1.0, "share_on_the_guest": 0.0, "share_within_3.2_A": 0.01}, {"eV": 4.3, "filling": 0.0, "share_on_the_guest": 0.0, "share_within_3.2_A": 0.0}, {"eV": 4.37, "filling": 0.0, "share_on_the_guest": 0.0, "share_within_3.2_A": 0.0}, {"eV": 4.47, "filling": 0.0, "share_on_the_guest": 0.0, "share_within_3.2_A": 0.02}], "segregation_energy_eV": -0.54}}, {"form": "in place of Hf, 2.3 Å from the plane", "such_places_per_nm2": 2.66, "r²SCAN": {"site_without_the_guest": {"neighbours": "8 O at a mean 2.23 Å", "Voronoi_volume_A3": 9.2}, "guest_to_neighbours_A": {"O": [2.15, 2.23, 2.33, 2.36, 2.36, 2.37, 2.43, 2.49]}, "guest_Voronoi_volume_A3": 10.8, "largest_move_of_the_host_A": 0.15, "guest_Bader_charge_e": 2.26, "levels": [{"eV": 0.19, "filling": 1.0, "share_on_the_guest": 0.01, "share_within_3.2_A": 0.66}, {"eV": 4.27, "filling": 0.0, "share_on_the_guest": 0.0, "share_within_3.2_A": 0.0}, {"eV": 4.33, "filling": 0.0, "share_on_the_guest": 0.0, "share_within_3.2_A": 0.0}, {"eV": 4.41, "filling": 0.0, "share_on_the_guest": 0.0, "share_within_3.2_A": 0.0}], "segregation_energy_eV": -0.52}}, {"form": "in place of Hf, 2.2 Å from the plane", "such_places_per_nm2": 2.66, "r²SCAN": {"site_without_the_guest": {"neighbours": "7 O at a mean 2.18 Å", "Voronoi_volume_A3": 9.2}, "guest_to_neighbours_A": {"O": [2.14, 2.26, 2.31, 2.32, 2.35, 2.37, 2.47, 2.54]}, "guest_Voronoi_volume_A3": 10.9, "largest_move_of_the_host_A": 0.24, "guest_Bader_charge_e": 2.24, "levels": [{"eV": 0.17, "filling": 1.0, "share_on_the_guest": 0.0, "share_within_3.2_A": 0.06}, {"eV": 4.27, "filling": 0.0, "share_on_the_guest": 0.0, "share_within_3.2_A": 0.0}, {"eV": 4.34, "filling": 0.0, "share_on_the_guest": 0.0, "share_within_3.2_A": 0.0}, {"eV": 4.41, "filling": 0.0, "share_on_the_guest": 0.0, "share_within_3.2_A": 0.0}], "segregation_energy_eV": -0.52}}, {"form": "in place of Hf, 3.3 Å from the plane", "such_places_per_nm2": 2.66, "r²SCAN": {"site_without_the_guest": {"neighbours": "7 O at a mean 2.14 Å", "Voronoi_volume_A3": 9.2}, "guest_to_neighbours_A": {"O": [2.15, 2.24, 2.26, 2.26, 2.27, 2.3, 2.34]}, "guest_Voronoi_volume_A3": 10.9, "largest_move_of_the_host_A": 0.26, "guest_Bader_charge_e": 2.24, "levels": [{"eV": 0.22, "filling": 1.0, "share_on_the_guest": 0.0, "share_within_3.2_A": 0.06}, {"eV": 4.31, "filling": 0.0, "share_on_the_guest": 0.0, "share_within_3.2_A": 0.0}, {"eV": 4.39, "filling": 0.0, "share_on_the_guest": 0.0, "share_within_3.2_A": 0.01}, {"eV": 4.48, "filling": 0.0, "share_on_the_guest": 0.0, "share_within_3.2_A": 0.02}], "segregation_energy_eV": -0.49}}, {"form": "in place of Hf, 1.4 Å from the plane (the tightest site)", "such_places_per_nm2": 2.66, "r²SCAN": {"site_without_the_guest": {"neighbours": "7 O at a mean 2.15 Å", "Voronoi_volume_A3": 9.1}, "guest_to_neighbours_A": {"O": [2.18, 2.23, 2.24, 2.24, 2.27, 2.32, 2.42]}, "guest_Voronoi_volume_A3": 10.7, "largest_move_of_the_host_A": 0.26, "guest_Bader_charge_e": 2.24, "levels": [{"eV": 0.13, "filling": 1.0, "share_on_the_guest": 0.0, "share_within_3.2_A": 0.03}, {"eV": 4.29, "filling": 0.0, "share_on_the_guest": 0.0, "share_within_3.2_A": 0.0}, {"eV": 4.36, "filling": 0.0, "share_on_the_guest": 0.0, "share_within_3.2_A": 0.0}, {"eV": 4.46, "filling": 0.0, "share_on_the_guest": 0.0, "share_within_3.2_A": 0.01}], "segregation_energy_eV": -0.44}}], "lowest_form": {"segregation_energy_eV": {"r²SCAN": -0.93, "HSE06": -0.94, "DD-PBE0": -0.93, "PBEsol": -0.9}, "agreement": "The methods agree on the sign. In r²SCAN, HSE06, DD-PBE0 and PBEsol the boundary binds the guest. They span 0.04 eV, or 4% of the largest."}, "structure": {"about": "The lowest form at the boundary, relaxed in r²SCAN, in Å, from the guest outwards. The boundary is normal to z.", "cell": [[9.356, -7.357, 0.0], [5.985, 7.357, 0.0], [-0.022, 0.17, 32.833]], "atoms": "Y 0.00 0.00 0.00; O -1.75 1.15 -0.40; O 1.04 -2.00 -0.08; O -0.89 0.68 2.03; O 1.27 0.07 -1.96; O -1.62 -1.68 0.20; O 1.59 -0.07 1.72; O 1.18 2.04 -0.06; O -1.05 -1.46 -2.45; Hf -2.47 1.83 1.43; Hf 2.15 -1.93 -1.86; Hf -0.54 -3.43 -0.16; Hf 2.15 -2.11 1.74; Hf 2.64 1.81 1.43; Hf 0.39 0.37 3.52; Hf 2.40 1.90 -1.92; O 3.51 1.06 -0.44; O -1.24 3.40 1.08; Hf -2.79 1.87 -1.92; O -1.62 1.11 -3.34; Hf 0.02 0.01 -3.88; Hf -2.93 -1.92 -1.80; O -3.59 -0.08 1.65; Hf 0.33 3.94 -0.17; O 3.62 -1.58 0.32; Hf -2.96 -2.15 1.73; O 0.59 -3.58 1.86; O -1.04 3.59 -1.71; O 0.68 -3.58 -1.92; O 1.06 -1.67 3.66; O 1.29 -1.86 -3.70; O -3.98 0.08 -1.82; O 1.13 2.06 -3.70; O 1.97 1.84 3.46; O -1.66 -2.46 3.27; O 1.47 3.79 1.86; O -4.10 1.98 -0.01; O 1.58 3.82 -1.92; O -4.17 -1.90 -0.07; O -1.92 -3.80 -1.72; O -2.11 -4.00 1.10; O 4.30 0.66 1.94; O -0.40 2.21 4.30; O -1.23 -0.18 4.70; Hf -0.45 -3.22 -3.71; O 4.04 -1.49 -2.47; O 3.52 1.12 -3.37; O -3.16 1.82 3.47; O 2.99 -3.97 1.09; Hf -5.11 0.01 0.09; Hf 5.13 -0.01 0.09; O -0.99 -1.49 -4.92; O 3.19 -3.80 -1.70; Hf -0.04 -3.61 3.86; O 3.45 -2.47 3.28; O 0.23 -5.39 -0.02; Hf 0.84 3.75 3.86; O -3.55 3.79 -1.90; O -3.63 3.79 1.86; O -3.80 -1.80 -3.66; Hf 0.43 4.15 -3.70; O 1.62 0.00 -5.44; Hf 4.55 -3.42 -0.16; O -4.05 -1.65 3.66; O 1.52 0.19 5.52; O -0.66 5.78 0.27; O -4.02 2.03 -3.71; O -0.67 1.04 -5.71; Hf -2.08 5.23 1.74; Hf -4.72 0.36 3.53; Hf -2.47 -1.72 5.10; O -1.30 3.56 -4.57; O -0.79 4.89 3.28; Hf 1.77 -5.53 1.44; Hf 2.64 -1.72 5.09; Hf 1.49 -5.49 -1.92; Hf -2.04 1.65 5.40; Hf -2.45 1.93 -5.20; O 3.87 -0.17 4.66; Hf -2.07 5.44 -1.83; Hf 2.67 1.93 -5.20; O -5.97 0.64 1.96; O -2.17 -3.80 -4.58; Hf 2.26 -2.04 -5.59; O 6.10 -1.91 -0.08; O -0.21 5.90 -2.49; O -0.84 -2.83 5.69; Hf -5.11 0.00 -3.89; Hf 3.07 1.65 5.40; Hf 5.12 0.00 -3.90; O -3.49 0.00 -5.45; O 0.24 -5.33 -3.71; O 6.26 0.08 -1.83; Hf 5.51 0.36 3.53; Hf -2.85 -2.03 -5.58; O -3.61 0.19 5.52; O 4.13 -1.49 -4.94; O 1.10 -5.54 3.46; O 2.94 -3.80 -4.58; O 1.53 -3.68 5.33; O 0.65 -3.59 -5.62; O 4.70 2.20 4.27; Hf 4.66 -3.21 -3.71; O -6.75 1.06 -0.43; O 6.65 -0.08 1.65; Hf -4.28 3.75 3.86; O 2.40 3.68 5.33; O 1.53 3.79 -5.62; O -2.71 3.68 5.33; O -0.80 1.26 6.97; O -2.94 5.54 -3.67; O 0.04 4.54 5.69; Hf 0.42 0.37 -7.29; O 4.44 1.03 -5.73; O -5.53 2.20 4.26; O 6.18 -1.65 3.65; Hf 0.84 0.16 7.53; O -6.74 1.10 -3.36; O 1.98 -1.76 7.13; O 4.28 -2.83 5.69; O -3.58 3.78 -5.61; O 1.09 -1.66 -7.40; O -0.10 5.87 -4.95; Hf 1.79 -5.43 -5.21; O 2.03 1.86 -7.24; Hf -1.60 5.64 5.10; O 1.95 2.11 7.33; O -6.36 -0.17 4.67; O -1.77 -2.79 -7.16; Hf 0.41 -3.22 7.23; Hf -1.97 5.32 -5.59; O -3.14 -1.76 7.14; O -3.08 1.86 -7.24; O -0.39 -1.39 7.98; Hf 2.20 -5.71 5.40; O -5.80 1.03 -5.72; O -3.16 2.11 7.33; O 4.32 1.26 6.96; O -1.31 -0.22 -8.21; O 3.34 -2.80 -7.17; Hf 1.29 4.14 7.23; Hf 0.01 -3.63 -7.66; O -0.90 4.56 -7.17; O -0.26 2.14 -8.28; Hf 0.89 3.74 -7.66; O -4.02 -1.66 -7.40; O 6.62 0.19 5.52; Hf -4.27 0.16 7.54; O 6.74 -0.01 -5.45; Hf -4.69 0.37 -7.29; O 3.80 -0.22 -8.22; O 1.08 -5.25 7.33; O -0.34 3.59 8.39; Hf -1.59 2.04 8.78; Hf -3.83 4.14 7.23; O 1.16 -5.50 -7.25; Hf 5.54 0.37 -7.30; O -5.91 1.26 6.96; O -1.22 -3.77 8.39; O 2.41 0.08 9.00; O -2.26 5.60 7.13; O 4.73 -1.39 7.98; O -2.70 0.09 9.00; Hf -2.45 -1.79 -8.90; O 1.52 0.09 -9.29; O 0.03 0.90 9.37; Hf 2.66 -1.79 -8.90; Hf -4.22 3.73 -7.66; Hf -2.03 -1.93 9.10; Hf -2.02 1.58 -9.16; Hf 5.96 0.16 7.54; Hf 3.53 2.04 8.77; O -5.50 -1.39 7.99; Hf 3.09 -1.93 9.09; Hf 3.09 1.58 -9.17; O 6.21 -1.67 -7.40; O 4.85 2.14 -8.28; O -0.69 -2.67 -9.47; O 1.52 -3.39 9.19; O -3.59 0.10 -9.29; O 3.90 -3.77 8.38; O 1.58 -3.73 -9.16; O -5.37 2.14 -8.28; O 2.45 3.63 -9.16; O -2.66 3.63 -9.16; O 2.39 3.97 9.19; O -2.73 3.97 9.19; O -6.43 -0.22 -8.22; O 0.18 4.68 -9.47; Hf 2.66 -5.31 8.78; Hf -1.58 5.57 -8.90; Hf -1.15 5.43 9.10; O -5.09 0.90 9.37; O 5.14 0.90 9.37; O 4.42 -2.68 -9.47; O -0.89 0.94 -10.75; O -0.79 -2.22 10.69; Hf 1.33 0.56 10.88; Hf 2.22 -5.78 -9.17; O -2.23 2.00 10.79; O 1.95 -1.49 11.00; O 2.01 -1.83 -10.94; Hf 0.87 0.05 -11.30; O 2.89 2.00 10.79; O 1.95 2.00 -11.06; O 6.64 0.09 -9.29; O -3.10 -1.83 -10.93; Hf 0.45 -3.32 -11.04; Hf -3.78 0.56 10.89; O -3.16 -1.49 11.00; O 4.22 0.94 -10.75; O -3.16 2.00 -11.06; Hf 0.85 -3.39 11.20; O 7.52 0.08 9.00; O 4.33 -2.22 10.69; O 0.50 2.40 11.57; Hf 1.32 4.04 -11.04; O 0.08 5.14 10.69; Hf 1.72 3.97 11.20; Hf -4.24 0.06 -11.30; O -0.26 -1.52 -12.00; O 2.02 -5.36 10.79; O 1.08 -5.36 -11.06; O -0.12 0.02 12.34; O -6.00 0.94 -10.75; Hf -3.80 4.04 -11.04; Hf -3.40 3.97 11.20; O -0.45 3.48 -11.94; O -2.23 5.52 -10.94; O -0.37 -4.95 11.56; O -1.32 -3.87 -11.94; Hf 6.44 0.56 10.89; O -2.29 5.86 11.00; O -4.61 2.40 11.56; Hf -1.63 -1.56 12.55; Hf -1.59 1.89 -12.55; Hf 5.99 0.05 -11.30; O 2.51 0.34 12.71; Hf -1.07 1.85 12.79; O -2.61 0.34 12.71; O 4.85 -1.52 -12.00; O 2.44 -0.07 -12.82; O -2.67 -0.07 -12.82; O 0.20 1.06 -13.06; O 3.79 -3.87 -11.94; Hf 3.48 -1.56 12.55; Hf 3.52 1.89 -12.55; Hf -2.01 -2.11 -12.91; O -5.38 -1.52 -12.00; O 5.00 0.02 12.34; O 0.00 -2.63 13.07; O -1.85 3.82 12.66; O 2.39 -3.54 12.66; O -5.23 0.02 12.34; O -2.72 -3.54 12.66; Hf 3.11 -2.11 -12.91; Hf 4.04 1.85 12.79; O 1.51 -3.60 -12.98; O 2.38 3.76 -12.98; O -2.74 3.76 -12.98; Hf -0.76 5.79 12.55; O 0.87 4.73 13.07; Hf 2.65 -5.47 -12.55; Hf -1.13 5.25 -12.91; O -4.92 1.06 -13.06; O 5.31 1.06 -13.06; O 5.11 -2.63 13.07; Hf -6.19 1.85 12.79; O 0.31 2.22 14.32; Hf 1.34 0.35 14.47; O 1.63 -7.02 12.71; Hf 1.27 0.30 -14.61; O 2.35 -1.65 14.45; O -0.91 -2.78 -14.50; O -2.76 -1.65 14.45; O -2.30 1.99 14.53; O 7.55 -0.07 -12.82; O -2.24 1.84 -14.60; O 2.81 1.99 14.53; Hf -3.77 0.35 14.47; Hf 1.14 -3.44 14.54; O 1.91 -1.73 -14.77; O 2.88 1.84 -14.60; O -0.53 -0.09 15.09; Hf -3.85 0.30 -14.62; Hf 2.01 3.92 14.54; O -0.03 4.58 -14.50; O -3.20 -1.73 -14.77; O -0.56 -5.14 14.32; O -4.80 2.22 14.32; O -0.60 -0.25 -15.28; O 4.21 -2.78 -14.50; Hf -3.10 3.92 14.54; Hf 0.87 -3.66 -15.00; Hf 1.74 3.70 -15.00; O 1.94 -5.36 14.53; O -1.89 5.71 14.45; O 2.01 -5.52 -14.60; O 4.58 -0.09 15.09; O 0.59 2.06 -15.65; Hf -3.37 3.70 -15.00; Hf 6.45 0.35 14.47; O 4.51 -0.25 -15.28; Hf 6.38 0.30 -14.62; O -2.33 5.62 -14.77; O -5.65 -0.09 15.09; O 0.02 -2.66 15.98; O -5.71 -0.25 -15.28; O -4.52 2.06 -15.65; O 2.21 0.24 16.29; Hf -1.16 1.65 16.33; Hf -1.59 -1.74 -16.31; O -0.28 -5.30 -15.65; O -2.90 0.24 16.29; O 0.89 4.70 15.98; Hf 3.53 -1.74 -16.31; O -1.85 3.76 16.32; O 2.39 -3.60 16.32; Hf 3.96 1.65 16.33; O -2.72 -3.60 16.32; O 5.13 -2.66 15.98; Hf -0.72 5.62 -16.31; Hf -6.27 1.65 16.33; O 7.32 0.24 16.29"}, "notes_on_the_results": {"doubts": ["The cell's two grains differ in potential. The zero is in the one at smaller z, and against the other every segregation energy would change by about +0.5 eV."]}, "run_times": ["relaxations with the learned potential PET-MAD, which propose the guest's sites, 2 runs (240 to 324 atoms): 152 to 1,193 s each on 16 vCPUs (AMD EPYC, Intel Xeon).", "r²SCAN relaxation, 6 runs (240 to 324 atoms): 178 to 611 s each on 16 vCPUs (AMD EPYC, AMD EPYC 9755, Intel Xeon).", "drawing starts for a learned potential, 2 runs (240 to 324 atoms): 2 to 12 s each on 4 vCPUs (AMD EPYC).", "relaxations with a learned potential, and not DFT, 2 runs (240 to 324 atoms): 2 to 12 s each on one shared H100.", "r²SCAN single point, with a search for lower electronic states, in the DFT code (240 atoms): 31 s on one H200.", "r²SCAN single point, with a search for lower electronic states, in the DFT code (240 atoms): 1,049 s on 16 vCPUs (Intel Xeon 6975P-C).", "r²SCAN relaxation, 5 runs (324 atoms): 20 to 28 s each on one H100.", "r²SCAN single point, with a search for lower electronic states, in the DFT code (324 atoms): 1,650 s on 32 vCPUs (AMD EPYC 9755).", "r²SCAN single point, with a search for lower electronic states, in the DFT code, 11 runs (324 atoms): 45 to 54 s each on one H100.", "r²SCAN band edges of the perfect crystal (12 atoms): 5 s on 16 vCPUs (AMD EPYC).", "HSE06 stresses of the perfect crystal, for its lattice, in the DFT code (12 atoms): 42 s on 16 vCPUs (AMD EPYC).", "HSE06 single point, with a search for lower electronic states, in the DFT code, 2 runs (324 atoms): 151 to 152 s each on one H100.", "HSE06 band edges of the perfect crystal (12 atoms): 14 s on 16 vCPUs (AMD EPYC).", "r²SCAN electronic permittivity of the perfect crystal (12 atoms): 29 s on 16 vCPUs (AMD EPYC).", "DD-PBE0 stresses of the perfect crystal, for its lattice, in the DFT code (12 atoms): 34 s on 16 vCPUs (AMD EPYC).", "DD-PBE0 single point, with a search for lower electronic states, in the DFT code, 3 runs (324 atoms): 176 to 181 s each on one H100.", "DD-PBE0 band edges of the perfect crystal (12 atoms): 16 s on 16 vCPUs (AMD EPYC).", "PBEsol stresses of the perfect crystal, for its lattice, in the DFT code (12 atoms): 10 s on 16 vCPUs (AMD EPYC).", "PBEsol single point, with a search for lower electronic states, in the DFT code, 2 runs (324 atoms): 25 s each on one H100.", "PBEsol single point, with a search for lower electronic states, in the DFT code (324 atoms): 905 s on 32 vCPUs (AMD EPYC).", "PBEsol band edges of the perfect crystal (12 atoms): 4 s on 16 vCPUs (AMD EPYC).", "r²SCAN relaxation, 14 runs (324 atoms): 202 to 644 s each on 32 vCPUs (AMD EPYC, AMD EPYC 9755, Intel Xeon, Intel Xeon 6975P-C).", "HSE06 single point, with a search for lower electronic states, in the DFT code (324 atoms): 5,614 s on 32 vCPUs (AMD EPYC)."]}